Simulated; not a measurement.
{"material": "R-3m BaTiF₆(11-20) on P-4m2 AlGaAs₂(100) [zincblende (110)]", "family": "junctions of semiconductors and insulators", "design": {"substrate": "AlGaAs2", "film": "BaTiF6", "fit": 1}, "method": "One abrupt interface between two stoichiometric slabs in vacuum, at 0 K, with the film strained to the substrate. Indices are on the axes of each space group's standard setting. Each crystal was relaxed beforehand in r²SCAN+rVV10 in VASP. The learned potential PET-MAD ranked its faces and endings, and with D3 chose the arrangement, and but for magnetic metals and some other magnets set the film's thinning and inner displacements and each slab's far face, which DFT holds as they are. r²SCAN+rVV10 in our DFT code (PAW, 480 eV, dipole correction) relaxed up to 6 Å on each side of the interface, and the same atoms of each slab alone, for up to three pairs of endings. The values are those of the pair with the highest work of separation less the cost of its two cuts, which is the potential's less what the bare slabs gain in DFT. Band edges are those of the unstrained bulk crystals in HSE06, plus any spin–orbit shift from r²SCAN in VASP, lined up by the atoms' potentials in each slab's middle, and followed to the interface along any field there.", "check_against_measurements": {"summary": "The valence offsets were compared with published measurements on 103 pairs, whatever face was measured, and the conduction offsets on 40, many of them derived from measured gaps. They were 0.91 and 0.93 eV off (root mean square). Half of the valence offsets were within 0.38 eV, but 19 missed by over 1 eV, and the worst by 3.9 eV. Sorted afterwards, those with a face that is said to be made neutral by a partly filled plane, or with a warning of a field, did no better than predicting no change, and those with a gap of over 6 eV were about 1.2 eV off. The work and the dipole are unchecked. About a fifth of the library was added after this comparison: most of its magnets, ordered alloys and semimetals, every crystal of over 24 atoms, and those with Pr, Nd or a noble gas.", "properties": {"valence offset": {"bar": "missed, with a mean error in a change of 0.92 eV, against a bar of 0.35 and 1.76 for predicting no change", "least_change_taken_as_resolved": "0.95 eV"}, "conduction offset": {"bar": "missed, with a mean error in a change of 0.70 eV, against a bar of 0.35 and 1.42 for predicting no change", "least_change_taken_as_resolved": "0.95 eV"}}}, "warnings": ["Under this face, AlGaAs₂'s ordered cell has planes with unlike shares of Ga and Al, where a random alloy's are alike. So its bare levels and the values belong to this ordering and ending, and needn't be the alloy's.", "AlGaAs₂ is a small ordered cell, which stands for a crystal whose mixed atoms are usually disordered. Its gap and band edges may differ from a random one's by a few tenths of an eV.", "Nothing tests how far the two crystals would react in time, or whether this interface could be grown. Other faces, endings or oxygen contents can give very different values."], "caution": "Some of these results are doubtful; see the notes after them.", "substrate": {"formula": "AlGaAs2", "space_group": "P-4m2", "lattice_lengths_A": [3.996, 3.996, 5.672], "face": "(100)", "cells_in_the_ending": 1, "outer_planes_before_relaxing": "AlAs, GaAs at 2.0 Å", "on_the_relaxed_bare_face": "each element's outermost atom lies at a depth of 0.0 Å for As, 0.7 Å for Al and 2.1 Å for Ga", "hse06_gap_eV": 1.75, "r2scan_rvv10_gap_without_spin_orbit_coupling_eV": 1.46, "spin_orbit_coupling_included": true, "bare_ionisation_energy_eV": 5.41, "bare_electron_affinity_eV": 3.66}, "film": {"formula": "BaTiF6", "space_group": "R-3m", "lattice_lengths_A": [7.346, 7.346, 7.177], "face": "(11-20)", "cells_in_the_ending": 1, "outer_planes_before_relaxing": "F₂, BaTiF₂ at 1.3 Å, F₂ at 2.6 Å", "on_the_relaxed_bare_face": "each element's outermost atom lies at a depth of 0.0 Å for F, 1.3 Å for Ti and 1.6 Å for Ba", "note": "The lattice lengths are the unstrained crystal's, and the bare levels the strained film's.", "hse06_gap_eV": 6.64, "r2scan_rvv10_gap_without_spin_orbit_coupling_eV": 4.98, "spin_orbit_coupling_included": true, "bare_ionisation_energy_eV": 10.71, "bare_electron_affinity_eV": 4.07}, "fit": "4 cells of BaTiF₆(11-20) on 5 of AlGaAs₂(100), with [0001] along [011], in 113.3 Å² and 280 atoms; the film is strained by −3.3% and −3.8% in the plane and +2.5% along its normal", "values": {"valence_offset_eV": -5.99, "conduction_offset_eV": -1.1, "work_of_separation_J_per_m2": 0.25, "shortest_distance_across_A": 1.83, "interface_dipole_eV": -0.69, "alignment": "staggered (type II), with the lower conduction edge in BaTiF₆ and the higher valence edge in AlGaAs₂"}, "standard_errors": {"valence_offset_eV": 0.2, "conduction_offset_eV": 0.2, "interface_dipole_eV": 0.2}, "definitions": {"valence_offset_eV": "The film's valence edge less the substrate's.", "conduction_offset_eV": "The film's conduction edge less the substrate's.", "work_of_separation_J_per_m2": "The energy to part the interface into two relaxed slabs, with the film still strained.", "shortest_distance_across_A": "The shortest distance between an atom of the substrate and one of the film.", "interface_dipole_eV": "How far joining raises the film's levels against the substrate's, from where a common vacuum level puts them.", "standard_errors": "Rough allowances for tied endings, a field in a slab, charge in r²SCAN's bands or a semimetal's gap on the k-mesh. They aren't statistical, and leave out the method's own error."}, "search": ["the learned potential PET-MAD, with D3's dispersion, relaxed 32 placings of 2 pairs of endings, and has a work of separation of 0.42 J/m² for this one", "AlGaAs₂ ends, before relaxing and in one cell of its face, in AlAs, GaAs at 2.0 Å", "BaTiF₆ ends, before relaxing and in one cell of its face, in F₂, BaTiF₂ at 1.3 Å, F₂ at 2.6 Å", "AlGaAs₂'s indices are on its ordered cell's axes, and its (100) is the (110) face of its parent zincblende"], "other_endings": ["in the same DFT with AlGaAs₂ ending in GaAs, AlAs at 2.0 Å, which ranks 0.10 J/m² behind: valence offset −5.53 eV, conduction offset −0.64 eV, dipole −0.33 eV and work of separation 0.16 J/m², with a bare ionisation energy of 5.51 eV for AlGaAs₂ and F–Ga nearest across (its joined cell's furthest atom, of F, moved 0.87 Å)"], "bonding": "shortest distance across 1.83 Å (F–Al, the film's atom first); contacts within 1.17 times their covalent radii and 0.7 Å of both atoms' shortest: F–Al 1.8 per nm² at 1.83–1.90 Å, Ba–As 0.9 per nm² at 3.73 Å", "structure": {"cell_A": [[3.996, 5.672, 0.0], [-11.988, 11.344, 0.0], [0.0, 0.0, 56.0]], "symbols": "Ga As Al As Ga As Al As Ga As Al As Ga As Al As Ga As Al As Ga As Al As Ga As Al As Ga As Al As Ga As Al As Ga As Al As Ga As Al As Ga As Al As Ga As Al As Ga As Al As Ga As Al As Ga As Al As Ga As Al As Ga As Al As Ga As Al As Ga As Al As Ga As Al As Ga As Al As Ga As Al As Ga As Al As Ga As Al As Ga As Al As Ga As Al As Ga As Al As Ga As Al As Ga As Al As F F Ba Ti F F F F F F Ba Ti F F F F F F Ba Ti F F F F F F Ba Ti F F F F F F Ba Ti F F F F F F Ba Ti F F F F F F Ba Ti F F F F F F Ba Ti F F F F F F Ba Ti F F F F F F Ba Ti F F F F F F Ba Ti F F F F F F Ba Ti F F F F F F Ba Ti F F F F F F Ba Ti F F F F F F Ba Ti F F F F F F Ba Ti F F F F F F Ba Ti F F F F F F Ba Ti F F F F F F Ba Ti F F F F F F Ba Ti F F F F", "substrate_atoms": 120, "positions_from_the_learned_potential_A": [[-7.99, 10.93, 7.46], [-9.99, 9.75, 6.77], [-5.99, 14.19, 8.9], [-7.99, 12.78, 9.02], [-7.99, 11.33, 11.02], [-9.99, 9.89, 10.97], [-5.99, 14.18, 12.99], [-7.99, 12.76, 12.99], [-7.99, 11.34, 14.99], [-9.99, 9.92, 14.99], [-5.99, 14.18, 16.99], [-7.99, 12.76, 16.99], [-7.99, 11.34, 18.99], [-9.99, 9.92, 18.99], [-5.99, 14.18, 20.99], [-7.99, 12.76, 20.99], [-7.99, 11.34, 22.98], [-9.99, 9.92, 22.98], [-5.99, 14.16, 24.96], [-8.0, 12.76, 24.94], [-7.96, 11.34, 26.95], [-9.99, 9.93, 26.94], [-5.98, 13.76, 28.5], [-8.01, 12.58, 29.03], [-4.0, 5.25, 7.46], [-2.0, 9.75, 6.77], [-2.0, 8.52, 8.9], [-4.0, 7.1, 9.02], [-3.99, 5.65, 11.02], [-2.0, 9.89, 10.97], [-2.0, 8.51, 12.99], [-4.0, 7.09, 12.99], [-4.0, 5.67, 14.99], [-2.0, 9.92, 14.99], [-2.0, 8.51, 16.99], [-4.0, 7.09, 16.99], [-4.0, 5.67, 18.99], [-2.0, 9.92, 18.99], [-2.0, 8.51, 20.99], [-4.0, 7.09, 20.99], [-4.0, 5.67, 22.98], [-2.0, 9.92, 22.98], [-2.0, 8.5, 24.97], [-3.98, 7.07, 24.97], [-3.97, 5.7, 27.04], [-1.98, 9.95, 26.95], [-2.0, 8.08, 28.48], [-4.02, 6.99, 29.08], [-4.0, 10.93, 7.46], [-6.0, 9.75, 6.77], [-5.99, 8.52, 8.9], [-4.0, 12.78, 9.02], [-3.99, 11.33, 11.02], [-5.99, 9.89, 10.97], [-5.99, 8.51, 12.99], [-4.0, 12.76, 12.99], [-4.0, 11.34, 14.99], [-5.99, 9.92, 14.99], [-5.99, 8.51, 16.99], [-4.0, 12.76, 16.99], [-4.0, 11.34, 18.99], [-5.99, 9.92, 18.99], [-5.99, 8.51, 20.99], [-4.0, 12.76, 20.99], [-4.0, 11.34, 22.98], [-5.99, 9.92, 22.98], [-5.98, 8.5, 25.01], [-3.99, 12.75, 24.99], [-3.98, 11.38, 27.08], [-5.97, 9.93, 26.99], [-6.0, 8.42, 28.94], [-3.96, 12.65, 29.16], [-7.99, 16.6, 7.46], [1.99, 4.08, 6.77], [2.0, 2.85, 8.9], [-0.0, 1.43, 9.02], [-7.99, 17.0, 11.02], [2.0, 4.22, 10.97], [2.0, 2.84, 12.99], [-0.0, 1.42, 12.99], [0.0, 0.0, 14.99], [2.0, 4.25, 14.99], [2.0, 2.84, 16.99], [-0.0, 1.42, 16.99], [0.0, 0.0, 18.99], [2.0, 4.25, 18.99], [2.0, 2.84, 20.99], [-0.0, 1.42, 20.99], [0.0, 0.0, 22.98], [2.0, 4.25, 22.98], [1.99, 2.84, 24.97], [-0.01, 1.42, 24.99], [0.02, 0.06, 27.07], [2.0, 4.31, 26.93], [-9.99, 13.8, 28.47], [0.06, 1.28, 29.19], [-0.0, 5.25, 7.46], [-2.0, 4.08, 6.77], [-2.0, 2.85, 8.9], [-0.0, 7.1, 9.02], [0.0, 5.65, 11.02], [-2.0, 4.22, 10.97], [-2.0, 2.84, 12.99], [-0.0, 7.09, 12.99], [-0.0, 5.67, 14.99], [-2.0, 4.25, 14.99], [-2.0, 2.84, 16.99], [-0.0, 7.09, 16.99], [-0.0, 5.67, 18.99], [-2.0, 4.25, 18.99], [-2.0, 2.84, 20.99], [-0.0, 7.09, 20.99], [-0.0, 5.67, 22.98], [-2.0, 4.25, 22.98], [-2.02, 2.83, 25.04], [-0.02, 7.06, 24.99], [-0.07, 5.64, 27.04], [-2.04, 4.16, 27.11], [-2.05, 2.53, 29.04], [-0.07, 6.82, 29.15], [-8.2, 16.02, 49.23], [-8.55, 13.28, 49.21], [-4.4, 13.24, 47.77], [-8.4, 14.66, 48.02], [1.72, 3.32, 48.03], [-6.52, 14.64, 47.98], [-8.48, 13.38, 46.62], [-8.35, 15.95, 46.64], [0.65, 3.92, 45.42], [-5.44, 14.03, 45.4], [-7.4, 12.52, 44.11], [-9.4, 9.69, 44.11], [-7.25, 15.28, 44.12], [-9.55, 14.02, 44.11], [-5.48, 14.04, 42.8], [0.66, 3.92, 42.8], [-8.32, 15.97, 41.67], [-8.46, 13.33, 41.66], [-4.4, 13.23, 40.35], [-8.4, 14.65, 40.35], [1.74, 3.23, 40.36], [-6.55, 14.72, 40.34], [-8.47, 13.33, 39.03], [-8.33, 15.98, 39.04], [0.67, 3.92, 37.9], [-5.46, 14.03, 37.9], [-7.41, 12.51, 36.64], [-9.37, 9.67, 36.61], [-7.22, 15.34, 36.49], [-9.51, 14.02, 36.67], [-5.44, 13.91, 35.37], [0.77, 3.94, 35.26], [-8.51, 16.16, 33.99], [-8.55, 13.51, 34.28], [-10.32, 11.81, 32.88], [-8.36, 14.69, 32.83], [1.78, 3.34, 32.53], [-6.49, 14.74, 33.1], [-8.36, 13.16, 31.81], [-7.98, 15.81, 31.42], [-2.21, 3.25, 49.23], [1.44, 6.19, 49.21], [-10.39, 11.82, 47.77], [1.59, 7.57, 48.02], [-0.28, 7.58, 48.03], [-0.53, 1.88, 47.98], [1.51, 6.29, 46.62], [-2.35, 3.19, 46.64], [-1.35, 8.17, 45.42], [0.55, 1.26, 45.4], [2.59, 5.43, 44.11], [0.59, 2.6, 44.11], [-1.26, 2.52, 44.12], [0.44, 6.93, 44.11], [0.52, 1.28, 42.8], [-1.34, 8.18, 42.8], [-2.33, 3.21, 41.67], [1.53, 6.24, 41.66], [-10.4, 11.81, 40.35], [1.59, 7.56, 40.35], [-0.26, 7.48, 40.36], [-0.55, 1.96, 40.34], [1.52, 6.24, 39.03], [-2.34, 3.22, 39.04], [-1.33, 8.17, 37.9], [0.53, 1.27, 37.9], [2.62, 5.45, 36.65], [0.64, 2.61, 36.6], [-1.22, 2.59, 36.43], [0.47, 6.9, 36.59], [0.64, 1.29, 35.27], [-1.28, 8.13, 35.26], [-2.38, 3.51, 33.55], [1.49, 6.64, 34.07], [-0.28, 4.88, 32.94], [1.68, 7.63, 32.55], [-0.17, 7.64, 32.32], [-0.47, 2.09, 32.6], [1.76, 6.09, 31.58], [-2.1, 3.08, 30.8], [-4.21, 7.51, 49.23], [-4.56, 4.77, 49.21], [-0.4, 4.73, 47.77], [-4.4, 6.15, 48.02], [-6.27, 6.16, 48.03], [-2.53, 6.13, 47.98], [-4.49, 4.88, 46.62], [-4.35, 7.44, 46.64], [-3.34, 12.43, 45.42], [-1.44, 5.52, 45.4], [-3.4, 4.01, 44.11], [-1.4, 6.85, 44.11], [-3.25, 6.77, 44.12], [-5.55, 5.51, 44.11], [-1.48, 5.53, 42.8], [-3.34, 12.43, 42.8], [-4.33, 7.46, 41.67], [-4.46, 4.82, 41.66], [-0.41, 4.72, 40.35], [-4.4, 6.14, 40.35], [-6.25, 6.06, 40.36], [-2.55, 6.22, 40.34], [-4.48, 4.82, 39.03], [-4.34, 7.47, 39.04], [-3.33, 12.43, 37.9], [-1.47, 5.53, 37.9], [-3.39, 4.01, 36.65], [-1.38, 6.84, 36.62], [-3.22, 6.8, 36.6], [-5.53, 5.46, 36.61], [-1.43, 5.51, 35.29], [-3.25, 12.47, 35.31], [-4.28, 7.38, 34.26], [-4.47, 4.84, 34.2], [-2.42, 8.96, 33.0], [-4.41, 6.13, 32.84], [-6.28, 6.07, 32.81], [-2.53, 6.21, 32.67], [-4.51, 4.75, 31.62], [-4.45, 7.64, 31.79], [-6.2, 11.76, 49.23], [-6.56, 9.02, 49.21], [-2.4, 8.98, 47.77], [-6.4, 10.4, 48.02], [-8.27, 10.41, 48.03], [-4.53, 10.39, 47.98], [-6.48, 9.13, 46.62], [-6.35, 11.7, 46.64], [-9.34, 11.01, 45.42], [-3.44, 9.77, 45.4], [-5.4, 8.27, 44.11], [-3.4, 11.11, 44.11], [-5.25, 11.03, 44.12], [-7.55, 9.76, 44.11], [-3.48, 9.79, 42.8], [-9.33, 11.01, 42.8], [-6.33, 11.72, 41.67], [-6.46, 9.07, 41.66], [-2.4, 8.98, 40.35], [-6.4, 10.4, 40.35], [-8.25, 10.32, 40.36], [-4.55, 10.47, 40.34], [-6.47, 9.08, 39.03], [-6.33, 11.72, 39.04], [-9.32, 11.01, 37.9], [-3.46, 9.78, 37.9], [-5.36, 8.26, 36.65], [-3.38, 11.12, 36.62], [-5.24, 11.09, 36.48], [-7.52, 9.7, 36.51], [-3.45, 9.81, 35.26], [-9.26, 10.92, 35.2], [-6.61, 11.44, 33.71], [-6.4, 8.91, 33.32], [-4.48, 13.11, 33.03], [-6.4, 10.4, 32.2], [-8.22, 10.12, 31.92], [-4.54, 10.41, 32.41], [-6.12, 9.39, 30.45], [-6.17, 11.95, 31.29]], "relaxed_positions_A": [[-7.99, 10.93, 7.46], [-9.99, 9.75, 6.77], [-5.99, 14.19, 8.9], [-7.99, 12.78, 9.02], [-7.99, 11.33, 11.02], [-9.99, 9.89, 10.97], [-5.99, 14.18, 12.99], [-7.99, 12.76, 12.99], [-7.99, 11.34, 14.99], [-9.99, 9.92, 14.99], [-5.99, 14.18, 16.99], [-7.99, 12.76, 16.99], [-7.99, 11.34, 18.99], [-9.99, 9.92, 18.99], [-5.99, 14.18, 20.99], [-7.99, 12.76, 20.99], [-7.99, 11.34, 22.98], [-9.99, 9.92, 22.98], [-5.99, 14.17, 24.96], [-8.0, 12.76, 24.96], [-7.98, 11.34, 26.96], [-10.0, 9.94, 26.95], [-6.02, 13.78, 28.52], [-8.04, 12.59, 29.04], [-4.0, 5.25, 7.46], [-2.0, 9.75, 6.77], [-2.0, 8.52, 8.9], [-4.0, 7.1, 9.02], [-3.99, 5.65, 11.02], [-2.0, 9.89, 10.97], [-2.0, 8.51, 12.99], [-4.0, 7.09, 12.99], [-4.0, 5.67, 14.99], [-2.0, 9.92, 14.99], [-2.0, 8.51, 16.99], [-4.0, 7.09, 16.99], [-4.0, 5.67, 18.99], [-2.0, 9.92, 18.99], [-2.0, 8.51, 20.99], [-4.0, 7.09, 20.99], [-4.0, 5.67, 22.98], [-2.0, 9.92, 22.98], [-2.0, 8.52, 24.97], [-3.99, 7.08, 24.98], [-3.96, 5.7, 27.03], [-1.99, 9.98, 26.97], [-2.01, 8.11, 28.49], [-4.03, 7.01, 29.08], [-4.0, 10.93, 7.46], [-6.0, 9.75, 6.77], [-5.99, 8.52, 8.9], [-4.0, 12.78, 9.02], [-3.99, 11.33, 11.02], [-5.99, 9.89, 10.97], [-5.99, 8.51, 12.99], [-4.0, 12.76, 12.99], [-4.0, 11.34, 14.99], [-5.99, 9.92, 14.99], [-5.99, 8.51, 16.99], [-4.0, 12.76, 16.99], [-4.0, 11.34, 18.99], [-5.99, 9.92, 18.99], [-5.99, 8.51, 20.99], [-4.0, 12.76, 20.99], [-4.0, 11.34, 22.98], [-5.99, 9.92, 22.98], [-5.98, 8.51, 25.01], [-3.99, 12.75, 25.01], [-4.01, 11.39, 27.08], [-5.99, 9.93, 27.01], [-6.04, 8.41, 28.94], [-4.0, 12.66, 29.21], [-7.99, 16.6, 7.46], [1.99, 4.08, 6.77], [2.0, 2.85, 8.9], [-0.0, 1.43, 9.02], [-7.99, 17.0, 11.02], [2.0, 4.22, 10.97], [2.0, 2.84, 12.99], [0.0, 1.42, 12.99], [0.0, 0.0, 14.99], [2.0, 4.25, 14.99], [2.0, 2.84, 16.99], [0.0, 1.42, 16.99], [0.0, 0.0, 18.99], [2.0, 4.25, 18.99], [2.0, 2.84, 20.99], [0.0, 1.42, 20.99], [0.0, 0.0, 22.98], [2.0, 4.25, 22.98], [1.99, 2.85, 24.98], [-0.01, 1.42, 25.0], [0.01, 0.06, 27.07], [1.98, 4.34, 26.95], [-10.01, 13.82, 28.47], [0.05, 1.28, 29.21], [-0.0, 5.25, 7.46], [-2.0, 4.08, 6.77], [-2.0, 2.85, 8.9], [-0.0, 7.1, 9.02], [0.0, 5.65, 11.02], [-2.0, 4.22, 10.97], [-2.0, 2.84, 12.99], [0.0, 7.09, 12.99], [0.0, 5.67, 14.99], [-2.0, 4.25, 14.99], [-2.0, 2.84, 16.99], [0.0, 7.09, 16.99], [0.0, 5.67, 18.99], [-2.0, 4.25, 18.99], [-2.0, 2.84, 20.99], [0.0, 7.09, 20.99], [0.0, 5.67, 22.98], [-2.0, 4.25, 22.98], [-2.02, 2.84, 25.04], [-0.02, 7.07, 25.01], [-0.08, 5.67, 27.06], [-2.03, 4.17, 27.13], [-2.05, 2.54, 29.05], [-0.1, 6.86, 29.2], [-8.21, 16.01, 49.17], [-8.56, 13.27, 49.15], [-4.4, 13.23, 47.71], [-8.4, 14.65, 47.96], [1.72, 3.32, 47.97], [-6.53, 14.64, 47.92], [-8.49, 13.38, 46.55], [-8.35, 15.95, 46.57], [0.65, 3.92, 45.35], [-5.44, 14.02, 45.34], [-7.4, 12.52, 44.05], [-9.4, 9.68, 44.05], [-7.25, 15.28, 44.06], [-9.55, 14.01, 44.04], [-5.48, 14.04, 42.73], [0.65, 3.92, 42.74], [-8.33, 15.97, 41.6], [-8.46, 13.32, 41.6], [-4.41, 13.23, 40.29], [-8.4, 14.65, 40.29], [1.74, 3.22, 40.29], [-6.55, 14.72, 40.28], [-8.48, 13.33, 38.97], [-8.34, 15.97, 38.97], [0.66, 3.91, 37.84], [-5.47, 14.03, 37.83], [-7.41, 12.51, 36.51], [-9.37, 9.66, 36.53], [-7.22, 15.33, 36.42], [-9.5, 14.03, 36.65], [-5.4, 13.9, 35.31], [0.77, 3.93, 35.19], [-8.52, 16.17, 33.95], [-8.59, 13.53, 34.28], [-10.33, 11.8, 32.77], [-8.36, 14.68, 32.8], [1.79, 3.32, 32.48], [-6.5, 14.75, 33.12], [-8.29, 13.12, 31.86], [-7.96, 15.77, 31.39], [-2.21, 3.25, 49.17], [1.43, 6.18, 49.15], [-10.4, 11.81, 47.71], [1.59, 7.56, 47.96], [-0.28, 7.57, 47.97], [-0.54, 1.87, 47.92], [1.5, 6.29, 46.55], [-2.36, 3.19, 46.57], [-1.35, 8.17, 45.35], [0.55, 1.26, 45.34], [2.59, 5.43, 44.05], [0.59, 2.59, 44.05], [-1.26, 2.52, 44.06], [0.44, 6.92, 44.04], [0.51, 1.27, 42.73], [-1.34, 8.17, 42.74], [-2.33, 3.21, 41.6], [1.53, 6.23, 41.6], [-10.4, 11.81, 40.29], [1.59, 7.56, 40.29], [-0.26, 7.48, 40.29], [-0.56, 1.96, 40.28], [1.51, 6.24, 38.97], [-2.34, 3.21, 38.97], [-1.33, 8.17, 37.84], [0.53, 1.27, 37.83], [2.63, 5.46, 36.51], [0.65, 2.6, 36.53], [-1.21, 2.58, 36.39], [0.48, 6.9, 36.58], [0.66, 1.26, 35.24], [-1.28, 8.13, 35.19], [-2.38, 3.5, 33.6], [1.46, 6.61, 34.08], [-0.29, 4.86, 32.79], [1.69, 7.63, 32.56], [-0.16, 7.62, 32.35], [-0.46, 2.1, 32.71], [1.81, 6.09, 31.61], [-2.07, 3.08, 30.87], [-4.21, 7.5, 49.17], [-4.56, 4.76, 49.15], [-0.41, 4.72, 47.71], [-4.4, 6.14, 47.96], [-6.28, 6.15, 47.97], [-2.53, 6.13, 47.92], [-4.49, 4.87, 46.55], [-4.35, 7.44, 46.57], [-3.35, 12.42, 45.35], [-1.45, 5.51, 45.34], [-3.41, 4.01, 44.05], [-1.41, 6.85, 44.05], [-3.26, 6.77, 44.06], [-5.55, 5.5, 44.04], [-1.48, 5.53, 42.73], [-3.34, 12.43, 42.74], [-4.33, 7.46, 41.6], [-4.47, 4.81, 41.6], [-0.41, 4.72, 40.29], [-4.41, 6.14, 40.29], [-6.25, 6.06, 40.29], [-2.56, 6.21, 40.28], [-4.48, 4.82, 38.97], [-4.34, 7.47, 38.97], [-3.33, 12.42, 37.84], [-1.47, 5.52, 37.83], [-3.38, 4.01, 36.51], [-1.38, 6.84, 36.54], [-3.22, 6.79, 36.57], [-5.52, 5.48, 36.6], [-1.41, 5.5, 35.23], [-3.25, 12.45, 35.23], [-4.25, 7.36, 34.26], [-4.52, 4.85, 34.2], [-2.38, 8.96, 32.88], [-4.4, 6.14, 32.82], [-6.27, 6.05, 32.77], [-2.52, 6.23, 32.69], [-4.43, 4.74, 31.63], [-4.47, 7.66, 31.82], [-6.21, 11.76, 49.17], [-6.56, 9.02, 49.15], [-2.41, 8.98, 47.71], [-6.4, 10.4, 47.96], [-8.27, 10.41, 47.97], [-4.53, 10.38, 47.92], [-6.49, 9.13, 46.55], [-6.35, 11.69, 46.57], [-9.34, 11.01, 45.35], [-3.45, 9.77, 45.34], [-5.41, 8.27, 44.05], [-3.41, 11.1, 44.05], [-5.26, 11.02, 44.06], [-7.55, 9.76, 44.04], [-3.48, 9.78, 42.73], [-9.34, 11.01, 42.74], [-6.33, 11.71, 41.6], [-6.46, 9.07, 41.6], [-2.41, 8.97, 40.29], [-6.4, 10.39, 40.29], [-8.25, 10.31, 40.29], [-4.55, 10.47, 40.28], [-6.48, 9.07, 38.97], [-6.34, 11.72, 38.97], [-9.33, 11.0, 37.84], [-3.47, 9.78, 37.83], [-5.36, 8.27, 36.52], [-3.37, 11.11, 36.54], [-5.23, 11.08, 36.43], [-7.51, 9.72, 36.48], [-3.42, 9.79, 35.21], [-9.26, 10.92, 35.14], [-6.57, 11.46, 33.72], [-6.41, 8.9, 33.42], [-4.48, 13.11, 32.88], [-6.39, 10.35, 32.23], [-8.23, 10.1, 32.0], [-4.53, 10.39, 32.46], [-6.14, 9.34, 30.52], [-6.19, 11.87, 31.28]], "largest_force_eV_per_A": 0.069}, "notes_on_the_results": {"warnings": ["In the slab of BaTiF₆, the elements' potentials have shifted from the bulk's by amounts that differ by 0.48 eV, and their mean places its edges.", "In r²SCAN's narrower gaps the two crystals' bands overlap, so charge that passes between them may make the offsets too small."]}, "run_times": ["structure search with the learned potential PET-MAD and D3 (280 atoms): 643 s on 16 vCPUs (AMD EPYC).", "r²SCAN+rVV10 potentials and edges of a bulk crystal in our DFT code, 2 runs (4 to 8 atoms): 5 to 7 s each on 16 vCPUs (AMD EPYC, Intel Xeon).", "HSE06 band edges of a bulk crystal in our DFT code, 2 runs (4 to 8 atoms): 7 to 9 s each on 16 vCPUs (AMD EPYC).", "r²SCAN+rVV10 relaxation of a slab in our DFT code, 5 runs (120 to 280 atoms): 92 to 1,248 s each on 16 vCPUs (AMD EPYC, Intel Xeon).", "r²SCAN+rVV10 single point of a slab in our DFT code, 2 runs (280 atoms): 390 to 466 s each on 60 vCPUs (AMD EPYC, Intel Xeon).", "r²SCAN+rVV10 single point of a slab in our DFT code, 3 runs (120 to 160 atoms): 129 to 187 s each on 16 vCPUs (AMD EPYC, Intel Xeon)."]}